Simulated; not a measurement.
{"series": "Ideal strengths of LiNbO3-type LiTaO3", "what_changes": "the load", "about": "These values are gathered from the members' own records, and the series may have further members that aren't given here. A pair of members is compared in the methods that have both. The methods disagree on it if two put it in opposite orders, each by more than any stated margin, and it's otherwise too close to tell if one is within that margin. Signs are counted likewise. A percentage is null where the mean size is within the margin. Agreement between methods doesn't show that they're right.", "quantities": [{"quantity": "the peak stress, in GPa", "methods_and_checks": [{"for": ["tension along [0 0 0 1]", "tension along [1 0 -1 -1]", "tension along [1 0 -1 0]", "tension along [1 0 -1 1]", "tension along [2 -1 -1 0]", "tension along [2 -1 -1 3]"], "about": "The ideal strength is the first peak of the true stress against the engineering strain, along a path that keeps the cell's periodicity and the symmetry that the load leaves. It is an upper bound for a crystal with no defects, and real ones usually fail far below it. Each functional followed its own path in VASP 6.6.1 (a patched build), but any value of HSE06's is an estimate from a single point. On the cases calculated so far, the main method missed its check against published measurements, most of them taken from abstracts or at second hand: the limit in tension should be at least the strength of the best whiskers, nanowires and sheets, and was 2.4 times that at the median of 31 axes. But it was over 10% below in 5, mostly fcc metals along [1 1 0], whose measurements are themselves doubtful. Over all, the order was right in 84% of the pairs whose measurements differ by over 30%."}, {"for": ["compression along [0 0 0 1]", "compression along [1 0 -1 0]", "compression along [2 -1 -1 0]", "uniaxial strain normal to (0 0 0 1)", "uniaxial strain normal to (1 0 -1 0)", "uniaxial strain normal to (1 1 -2 0)", "biaxial tension in (0 0 0 1)", "biaxial tension in (1 0 -1 0)", "biaxial tension in (1 1 -2 0)", "hydrostatic tension"], "about": "The ideal strength is the first peak of the true stress against the engineering strain, along a path that keeps the cell's periodicity and the symmetry that the load leaves. It is an upper bound for a crystal with no defects, and real ones usually fail far below it. Each functional followed its own path in VASP 6.6.1 (a patched build), but any value of HSE06's is an estimate from a single point. Values of this sort haven't been checked against measurements."}, {"for": ["shear on (0 0 0 1) along [-1 1 0 0]", "shear on (0 0 0 1) along [1 -1 0 0]", "shear on (0 0 0 1) along [2 -1 -1 0]", "shear on (0 1 -1 2) along [0 -1 1 1]", "shear on (0 1 -1 2) along [0 1 -1 -1]", "shear on (1 1 -2 0) along [1 -1 0 0]"], "about": "The ideal strength is the first peak of the true stress against the engineering strain, along a path that keeps the cell's periodicity and the symmetry that the load leaves. It is an upper bound for a crystal with no defects, and real ones usually fail far below it. Each functional followed its own path in VASP 6.6.1 (a patched build), but any value of HSE06's is an estimate from a single point. On the cases calculated so far, the main method missed its check against published measurements, most of them taken from abstracts or at second hand: a crystal's lowest limit in shear differed from the stress at an indenter's first pop-in by 38% (1.9 GPa) at the median of 22 crystals, and was the higher in 12, and the order was right in 83% of the pairs whose measurements differ by over 30%."}], "members": [{"member": "tension along [0 0 0 1]", "note": "In r²SCAN the path becomes unstable at about 13.4% strain and 27.1 GPa, which is 86% of its highest stress, by a long elastic wave that runs along about (0.5, 0.9, 0) in x, y and z and moves the atoms along (-0.2, 0.1, 1). Beyond that the crystal would leave this path. It may fail there, or turn into a less symmetric form that carries more, which wasn't followed.", "r2SCAN": 31.7, "PBEsol": 30.6, "RPBE": 22.2, "HSE06": 30.3}, {"member": "tension along [1 0 -1 -1]", "r2SCAN": 10.6, "PBEsol": 10.2, "RPBE": 5.3, "HSE06": 9.43}, {"member": "tension along [1 0 -1 0]", "r2SCAN": 13.4, "PBEsol": 12.9, "RPBE": 6.98, "HSE06": 12.3}, {"member": "tension along [1 0 -1 1]", "note": "In r²SCAN the path becomes unstable at about 9.9% strain and 13.7 GPa, which is 87% of its highest stress, by a long elastic wave that runs along about (1, 0, 0) in x, y and z and moves the atoms along (0, 0, -1). Beyond that the crystal would leave this path. It may fail there, or turn into a less symmetric form that carries more, which wasn't followed. In RPBE the structure changes abruptly, or the stress dips, just past 6.2% strain and 7.26 GPa, so its highest stress may be another form's. The functionals peak at very different strains, so they may not fail in the same way.", "r2SCAN": 15.8, "PBEsol": 12.5, "RPBE": 9.46, "HSE06": 14.8}, {"member": "tension along [2 -1 -1 0]", "r2SCAN": 13.1, "PBEsol": 12.1, "RPBE": 7.56, "HSE06": 11.1}, {"member": "tension along [2 -1 -1 3]", "r2SCAN": 13.7, "PBEsol": 13.2, "RPBE": 7.12, "HSE06": 12.4}, {"member": "compression along [0 0 0 1]", "note": "In r²SCAN the path becomes unstable at about 13.2% strain and 31.3 GPa, which is 48% of its highest stress, by a long elastic wave that runs along about (0, -0.3, 1) in x, y and z and moves the atoms along (-1, 0, 0). Beyond that the crystal would leave this path. It may fail there, or turn into a less symmetric form that carries more, which wasn't followed. In r²SCAN there is no peak. The stress hadn't clearly fallen at a strain of 30.0%, where the path was ended. Its highest was 64.6 GPa. In PBEsol there is no peak. The stress hadn't clearly fallen at a strain of 30.0%, where the path was ended. Its highest was 58.7 GPa. In RPBE there is no peak. The stress hadn't clearly fallen at a strain of 30.0%, where the path was ended. Its highest was 64.7 GPa."}, {"member": "compression along [1 0 -1 0]", "note": "In r²SCAN the path becomes unstable at about 17.6% strain and 48.5 GPa, which is 88% of its highest stress, by a long elastic wave that runs along about (0, 0.1, 1) in x, y and z and moves the atoms along (1, 0, 0). Beyond that the crystal would leave this path. It may fail there, or turn into a less symmetric form that carries more, which wasn't followed. In RPBE the structure changes abruptly, or the stress dips, just past 20.8% strain and 49.1 GPa, so its highest stress may be another form's.", "r2SCAN": 55.3, "PBEsol": 48.9, "RPBE": 50.4, "HSE06": 56.5}, {"member": "compression along [2 -1 -1 0]", "r2SCAN": 26.3, "PBEsol": 24.1, "RPBE": 19.3, "HSE06": 26.5}, {"member": "shear on (0 0 0 1) along [-1 1 0 0]", "note": "In r²SCAN the path becomes unstable at about 16.1% strain and 13.3 GPa, which is 96% of its highest stress, by a long elastic wave that runs along about (1, 0, 0.3) in x, y and z and moves the atoms along (0.8, 0, 0.6). Beyond that the crystal would leave this path. It may fail there, or turn into a less symmetric form that carries more, which wasn't followed. The functionals peak at very different strains, so they may not fail in the same way.", "r2SCAN": 13.9, "PBEsol": 12.9, "RPBE": 6.95, "HSE06": 12.5}, {"member": "shear on (0 0 0 1) along [1 -1 0 0]", "r2SCAN": 8.54, "PBEsol": 8.2, "RPBE": 4.19, "HSE06": 7.59}, {"member": "shear on (0 0 0 1) along [2 -1 -1 0]", "r2SCAN": 9.67, "PBEsol": 9.23, "RPBE": 4.77, "HSE06": 8.59}, {"member": "shear on (0 1 -1 2) along [0 -1 1 1]", "r2SCAN": 13.9, "PBEsol": 13.3, "RPBE": 8.42, "HSE06": 13.1}, {"member": "shear on (0 1 -1 2) along [0 1 -1 -1]", "r2SCAN": 10.9, "PBEsol": 9.87, "RPBE": 6.49, "HSE06": 10.6}, {"member": "shear on (1 1 -2 0) along [1 -1 0 0]", "note": "In r²SCAN the path becomes unstable at about 17.2% strain and 11.8 GPa, which is 99% of its highest stress, by a long elastic wave that runs along about (0, 0.4, 0.9) in x, y and z and moves the atoms along (0.9, 0.3, 0.3). Beyond that the crystal would leave this path. It may fail there, or turn into a less symmetric form that carries more, which wasn't followed.", "r2SCAN": 11.9, "PBEsol": 11.5, "RPBE": 6.87, "HSE06": 11.1}, {"member": "uniaxial strain normal to (0 0 0 1)", "note": "In r²SCAN the path becomes unstable at about 11.1% strain and 24.4 GPa, which is 79% of its highest stress, by a long elastic wave that runs along about (1, 0, 0) in x, y and z and moves the atoms along (0, 0.2, -1). Beyond that the crystal would leave this path. It may fail there, or turn into a less symmetric form that carries more, which wasn't followed.", "r2SCAN": 30.9, "PBEsol": 30.6, "RPBE": 22.9, "HSE06": 29.6}, {"member": "uniaxial strain normal to (1 0 -1 0)", "r2SCAN": 13.2, "PBEsol": 12.6, "RPBE": 6.82, "HSE06": 11.0}, {"member": "uniaxial strain normal to (1 1 -2 0)", "r2SCAN": 12.9, "PBEsol": 12.0, "RPBE": 7.49, "HSE06": 10.9}, {"member": "biaxial tension in (0 0 0 1)", "note": "In r²SCAN the path becomes unstable at very roughly 6.2% strain and 11.0 GPa, which is 41% of its highest stress, by a long elastic wave that runs along about (-0.1, -0.1, 1) in x, y and z and moves the atoms along (-0.9, -0.5, 0), or else by a phonon at Γ, which is imaginary in the same test. The tests place it only between 10.9 and 12.7 GPa. Beyond that the crystal would leave this path. It may fail there, or turn into a less symmetric form that carries more, which wasn't followed. In r²SCAN the structure changes abruptly, or the stress dips, just past 10.0% strain and 13.2 GPa, so its highest stress may be another form's. In RPBE the structure changes abruptly, or the stress dips, just past 8.0% strain and 8.38 GPa, so its highest stress may be another form's. The functionals peak at very different strains, so they may not fail in the same way.", "r2SCAN": 26.8, "PBEsol": 11.6, "RPBE": 20.5, "HSE06": 27.0}, {"member": "biaxial tension in (1 0 -1 0)", "note": "In r²SCAN the path becomes unstable at about 5.8% strain and 12.6 GPa, which is 94% of its highest stress, by a long elastic wave that runs along about (1, 0, 0) in x, y and z and moves the atoms along (0, -1, -0.2). Beyond that the crystal would leave this path. It may fail there, or turn into a less symmetric form that carries more, which wasn't followed.", "r2SCAN": 13.4, "PBEsol": 12.9, "RPBE": 7.87, "HSE06": 12.2}, {"member": "biaxial tension in (1 1 -2 0)", "note": "In r²SCAN the path becomes unstable at about 6.7% strain and 13.6 GPa, which is 80% of its highest stress, by a long elastic wave that runs along about (1, -0.1, 0) in x, y and z and moves the atoms along (-0.1, 1, 0). Beyond that the crystal would leave this path. It may fail there, or turn into a less symmetric form that carries more, which wasn't followed. In PBEsol the structure changes abruptly, or the stress dips, just past 12.0% strain and 15.8 GPa, so its highest stress may be another form's. In RPBE the structure changes abruptly, or the stress dips, just past 8.0% strain and 9.75 GPa, so its highest stress may be another form's.", "r2SCAN": 17.0, "PBEsol": 16.4, "RPBE": 11.3, "HSE06": 16.3}, {"member": "hydrostatic tension", "r2SCAN": 10.6, "PBEsol": 9.55, "RPBE": 6.63, "HSE06": 9.01}], "agreement": {"margin": 0.2, "all methods": {"on_each_member's_sign": {"agree": 21, "disagree": 0}, "on_each_pair's_order": {"agree": 162, "disagree": 29, "too_close_to_tell": 19}}, "PBEsol against r2SCAN": {"on_each_member's_sign": {"agree": 21, "disagree": 0}, "on_each_pair's_order": {"agree": 179, "disagree": 17, "too_close_to_tell": 14}, "mean_difference": -1.83, "mean_absolute_difference_as_percent_of_the_mean_size": 10.3, "mean_absolute_difference_in_changes_between_members_as_percent_of_their_mean_size": 23.3}, "RPBE against r2SCAN": {"on_each_member's_sign": {"agree": 21, "disagree": 0}, "on_each_pair's_order": {"agree": 183, "disagree": 10, "too_close_to_tell": 17}, "mean_difference": -5.9, "mean_absolute_difference_as_percent_of_the_mean_size": 33.2, "mean_absolute_difference_in_changes_between_members_as_percent_of_their_mean_size": 13.9}, "HSE06 against r2SCAN": {"on_each_member's_sign": {"agree": 21, "disagree": 0}, "on_each_pair's_order": {"agree": 194, "disagree": 0, "too_close_to_tell": 16}, "mean_difference": -0.985, "mean_absolute_difference_as_percent_of_the_mean_size": 6.4, "mean_absolute_difference_in_changes_between_members_as_percent_of_their_mean_size": 8.5}}}, {"quantity": "the strain at the peak, in per cent", "methods_and_checks": [{"for": ["tension along [0 0 0 1]", "tension along [1 0 -1 -1]", "tension along [1 0 -1 0]", "tension along [1 0 -1 1]", "tension along [2 -1 -1 0]", "tension along [2 -1 -1 3]"], "about": "The ideal strength is the first peak of the true stress against the engineering strain, along a path that keeps the cell's periodicity and the symmetry that the load leaves. It is an upper bound for a crystal with no defects, and real ones usually fail far below it. Each functional followed its own path in VASP 6.6.1 (a patched build), but any value of HSE06's is an estimate from a single point. On the cases calculated so far, the main method missed its check against published measurements, most of them taken from abstracts or at second hand: the limit in tension should be at least the strength of the best whiskers, nanowires and sheets, and was 2.4 times that at the median of 31 axes. But it was over 10% below in 5, mostly fcc metals along [1 1 0], whose measurements are themselves doubtful. Over all, the order was right in 84% of the pairs whose measurements differ by over 30%."}, {"for": ["compression along [0 0 0 1]", "compression along [1 0 -1 0]", "compression along [2 -1 -1 0]", "uniaxial strain normal to (0 0 0 1)", "uniaxial strain normal to (1 0 -1 0)", "uniaxial strain normal to (1 1 -2 0)", "biaxial tension in (0 0 0 1)", "biaxial tension in (1 0 -1 0)", "biaxial tension in (1 1 -2 0)", "hydrostatic tension"], "about": "The ideal strength is the first peak of the true stress against the engineering strain, along a path that keeps the cell's periodicity and the symmetry that the load leaves. It is an upper bound for a crystal with no defects, and real ones usually fail far below it. Each functional followed its own path in VASP 6.6.1 (a patched build), but any value of HSE06's is an estimate from a single point. Values of this sort haven't been checked against measurements."}, {"for": ["shear on (0 0 0 1) along [-1 1 0 0]", "shear on (0 0 0 1) along [1 -1 0 0]", "shear on (0 0 0 1) along [2 -1 -1 0]", "shear on (0 1 -1 2) along [0 -1 1 1]", "shear on (0 1 -1 2) along [0 1 -1 -1]", "shear on (1 1 -2 0) along [1 -1 0 0]"], "about": "The ideal strength is the first peak of the true stress against the engineering strain, along a path that keeps the cell's periodicity and the symmetry that the load leaves. It is an upper bound for a crystal with no defects, and real ones usually fail far below it. Each functional followed its own path in VASP 6.6.1 (a patched build), but any value of HSE06's is an estimate from a single point. On the cases calculated so far, the main method missed its check against published measurements, most of them taken from abstracts or at second hand: a crystal's lowest limit in shear differed from the stress at an indenter's first pop-in by 38% (1.9 GPa) at the median of 22 crystals, and was the higher in 12, and the order was right in 83% of the pairs whose measurements differ by over 30%."}], "members": [{"member": "tension along [0 0 0 1]", "note": "In r²SCAN the path becomes unstable at about 13.4% strain and 27.1 GPa, which is 86% of its highest stress, by a long elastic wave that runs along about (0.5, 0.9, 0) in x, y and z and moves the atoms along (-0.2, 0.1, 1). Beyond that the crystal would leave this path. It may fail there, or turn into a less symmetric form that carries more, which wasn't followed.", "r2SCAN": 20.0, "PBEsol": 20.0, "RPBE": 17.5}, {"member": "tension along [1 0 -1 -1]", "r2SCAN": 8.8, "PBEsol": 8.5, "RPBE": 6.2}, {"member": "tension along [1 0 -1 0]", "r2SCAN": 8.8, "PBEsol": 9.3, "RPBE": 6.2}, {"member": "tension along [1 0 -1 1]", "note": "In r²SCAN the path becomes unstable at about 9.9% strain and 13.7 GPa, which is 87% of its highest stress, by a long elastic wave that runs along about (1, 0, 0) in x, y and z and moves the atoms along (0, 0, -1). Beyond that the crystal would leave this path. It may fail there, or turn into a less symmetric form that carries more, which wasn't followed. In RPBE the structure changes abruptly, or the stress dips, just past 6.2% strain and 7.26 GPa, so its highest stress may be another form's. The functionals peak at very different strains, so they may not fail in the same way.", "r2SCAN": 18.9, "PBEsol": 7.9, "RPBE": 16.0}, {"member": "tension along [2 -1 -1 0]", "r2SCAN": 8.1, "PBEsol": 8.7, "RPBE": 6.8}, {"member": "tension along [2 -1 -1 3]", "r2SCAN": 8.8, "PBEsol": 8.8, "RPBE": 6.2}, {"member": "compression along [0 0 0 1]", "note": "In r²SCAN the path becomes unstable at about 13.2% strain and 31.3 GPa, which is 48% of its highest stress, by a long elastic wave that runs along about (0, -0.3, 1) in x, y and z and moves the atoms along (-1, 0, 0). Beyond that the crystal would leave this path. It may fail there, or turn into a less symmetric form that carries more, which wasn't followed. In r²SCAN there is no peak. The stress hadn't clearly fallen at a strain of 30.0%, where the path was ended. Its highest was 64.6 GPa. In PBEsol there is no peak. The stress hadn't clearly fallen at a strain of 30.0%, where the path was ended. Its highest was 58.7 GPa. In RPBE there is no peak. The stress hadn't clearly fallen at a strain of 30.0%, where the path was ended. Its highest was 64.7 GPa."}, {"member": "compression along [1 0 -1 0]", "note": "In r²SCAN the path becomes unstable at about 17.6% strain and 48.5 GPa, which is 88% of its highest stress, by a long elastic wave that runs along about (0, 0.1, 1) in x, y and z and moves the atoms along (1, 0, 0). Beyond that the crystal would leave this path. It may fail there, or turn into a less symmetric form that carries more, which wasn't followed. In RPBE the structure changes abruptly, or the stress dips, just past 20.8% strain and 49.1 GPa, so its highest stress may be another form's.", "r2SCAN": 21.0, "PBEsol": 20.0, "RPBE": 21.0}, {"member": "compression along [2 -1 -1 0]", "r2SCAN": 15.4, "PBEsol": 16.0, "RPBE": 12.0}, {"member": "shear on (0 0 0 1) along [-1 1 0 0]", "note": "In r²SCAN the path becomes unstable at about 16.1% strain and 13.3 GPa, which is 96% of its highest stress, by a long elastic wave that runs along about (1, 0, 0.3) in x, y and z and moves the atoms along (0.8, 0, 0.6). Beyond that the crystal would leave this path. It may fail there, or turn into a less symmetric form that carries more, which wasn't followed. The functionals peak at very different strains, so they may not fail in the same way.", "r2SCAN": 19.2, "PBEsol": 21.0, "RPBE": 11.3}, {"member": "shear on (0 0 0 1) along [1 -1 0 0]", "r2SCAN": 14.0, "PBEsol": 14.0, "RPBE": 10.5}, {"member": "shear on (0 0 0 1) along [2 -1 -1 0]", "r2SCAN": 14.0, "PBEsol": 14.0, "RPBE": 10.5}, {"member": "shear on (0 1 -1 2) along [0 -1 1 1]", "r2SCAN": 17.5, "PBEsol": 17.5, "RPBE": 12.9}, {"member": "shear on (0 1 -1 2) along [0 1 -1 -1]", "r2SCAN": 14.9, "PBEsol": 14.9, "RPBE": 9.6}, {"member": "shear on (1 1 -2 0) along [1 -1 0 0]", "note": "In r²SCAN the path becomes unstable at about 17.2% strain and 11.8 GPa, which is 99% of its highest stress, by a long elastic wave that runs along about (0, 0.4, 0.9) in x, y and z and moves the atoms along (0.9, 0.3, 0.3). Beyond that the crystal would leave this path. It may fail there, or turn into a less symmetric form that carries more, which wasn't followed.", "r2SCAN": 17.5, "PBEsol": 17.5, "RPBE": 13.0}, {"member": "uniaxial strain normal to (0 0 0 1)", "note": "In r²SCAN the path becomes unstable at about 11.1% strain and 24.4 GPa, which is 79% of its highest stress, by a long elastic wave that runs along about (1, 0, 0) in x, y and z and moves the atoms along (0, 0.2, -1). Beyond that the crystal would leave this path. It may fail there, or turn into a less symmetric form that carries more, which wasn't followed.", "r2SCAN": 18.0, "PBEsol": 21.0, "RPBE": 21.0}, {"member": "uniaxial strain normal to (1 0 -1 0)", "r2SCAN": 9.0, "PBEsol": 8.2, "RPBE": 6.0}, {"member": "uniaxial strain normal to (1 1 -2 0)", "r2SCAN": 8.1, "PBEsol": 9.0, "RPBE": 10.7}, {"member": "biaxial tension in (0 0 0 1)", "note": "In r²SCAN the path becomes unstable at very roughly 6.2% strain and 11.0 GPa, which is 41% of its highest stress, by a long elastic wave that runs along about (-0.1, -0.1, 1) in x, y and z and moves the atoms along (-0.9, -0.5, 0), or else by a phonon at Γ, which is imaginary in the same test. The tests place it only between 10.9 and 12.7 GPa. Beyond that the crystal would leave this path. It may fail there, or turn into a less symmetric form that carries more, which wasn't followed. In r²SCAN the structure changes abruptly, or the stress dips, just past 10.0% strain and 13.2 GPa, so its highest stress may be another form's. In RPBE the structure changes abruptly, or the stress dips, just past 8.0% strain and 8.38 GPa, so its highest stress may be another form's. The functionals peak at very different strains, so they may not fail in the same way.", "r2SCAN": 22.0, "PBEsol": 10.0, "RPBE": 20.0}, {"member": "biaxial tension in (1 0 -1 0)", "note": "In r²SCAN the path becomes unstable at about 5.8% strain and 12.6 GPa, which is 94% of its highest stress, by a long elastic wave that runs along about (1, 0, 0) in x, y and z and moves the atoms along (0, -1, -0.2). Beyond that the crystal would leave this path. It may fail there, or turn into a less symmetric form that carries more, which wasn't followed.", "r2SCAN": 8.0, "PBEsol": 8.0, "RPBE": 6.0}, {"member": "biaxial tension in (1 1 -2 0)", "note": "In r²SCAN the path becomes unstable at about 6.7% strain and 13.6 GPa, which is 80% of its highest stress, by a long elastic wave that runs along about (1, -0.1, 0) in x, y and z and moves the atoms along (-0.1, 1, 0). Beyond that the crystal would leave this path. It may fail there, or turn into a less symmetric form that carries more, which wasn't followed. In PBEsol the structure changes abruptly, or the stress dips, just past 12.0% strain and 15.8 GPa, so its highest stress may be another form's. In RPBE the structure changes abruptly, or the stress dips, just past 8.0% strain and 9.75 GPa, so its highest stress may be another form's.", "r2SCAN": 15.2, "PBEsol": 15.0, "RPBE": 12.9}, {"member": "hydrostatic tension", "r2SCAN": 5.4, "PBEsol": 5.0, "RPBE": 5.0}], "agreement": {"margin": 2.0, "all methods": {"on_each_member's_sign": {"agree": 21, "disagree": 0}, "on_each_pair's_order": {"agree": 113, "disagree": 18, "too_close_to_tell": 79}}, "PBEsol against r2SCAN": {"on_each_member's_sign": {"agree": 21, "disagree": 0}, "on_each_pair's_order": {"agree": 131, "disagree": 14, "too_close_to_tell": 65}, "mean_difference": -0.871, "mean_absolute_difference_as_percent_of_the_mean_size": 11.3, "mean_absolute_difference_in_changes_between_members_as_percent_of_their_mean_size": 48.0}, "RPBE against r2SCAN": {"on_each_member's_sign": {"agree": 21, "disagree": 0}, "on_each_pair's_order": {"agree": 140, "disagree": 0, "too_close_to_tell": 70}, "mean_difference": -2.44, "mean_absolute_difference_as_percent_of_the_mean_size": 21.4, "mean_absolute_difference_in_changes_between_members_as_percent_of_their_mean_size": 43.8}}}]}